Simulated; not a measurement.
{"formula": "Ca4Cu3Zn2As5", "space_group": "P6_3/mmc", "property": "Bader charges", "method": {"name": "r²SCAN, with Bader's analysis of the density", "program": "our DFT code", "known_error": "In our tests on over 100 crystals, our DFT code's and VASP's mean charges of an element differed by 0.01 e in the median, and by about 0.3 e at most, in perchlorates, where our DFT code's match a calculation with all the electrons."}, "notes": ["A Bader charge is not an oxidation state: in a salt it's usually smaller, and in an alloy it also counts how the atoms share the space.", "Our own script averages the atoms' charges, and gives any maximum of the density on a bond between two like atoms of a non-metal or metalloid to those atoms."], "caution": "The crystal's structure or ground state is in some doubt; see the notes after the results.", "values": {"mean_charges_e": {"Ca": 1.44, "Cu": -0.14, "Zn": 0.56, "As": -1.29}, "mean_basin_volumes_Å3": {"Ca": 13.7, "Cu": 17.1, "Zn": 15.2, "As": 29.2}}, "structure": {"cell": {"a": 4.156, "c": 37.765}, "sites": [["Ca", "4e", 0, 0, 0.0923], ["Ca", "4e", 0, 0, 0.1974], ["Cu", "2c", "1/3", "2/3", 0.25], ["Cu", "4f", "1/3", "2/3", 0.6442], ["Zn", "4f", "1/3", "2/3", 0.0243], ["As", "2d", "1/3", "2/3", 0.75], ["As", "4f", "1/3", "2/3", 0.1449], ["As", "4f", "1/3", "2/3", 0.5444]], "relaxed_in": "r²SCAN", "starting_structure": "a guess, made by putting other elements into another crystal's structure, and relaxing or resizing it with learned potentials"}, "ground_state": {"method": "r²SCAN", "program": "our DFT code", "energy_above_hull_meV_per_atom": 0, "magnetic_order": "none"}, "notes_on_the_results": {"notes": ["The remaining notes are on the crystal's structure and ground state.", "In r²SCAN, a gap as narrow as this crystal's is often half the real one, or less."]}, "run_times": {"this_property": ["Our DFT code, r²SCAN single point with Bader charges (28 atoms, 81 k-points): 98 s on 4 vCPUs (Intel Xeon)."]}}